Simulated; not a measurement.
{"material": "P6₃/mmc V₂AlC(0001) on Pm-3m Rb₃AuO(110)", "family": "metals on semiconductors and insulators", "design": {"substrate": "Rb3AuO", "film": "V2AlC", "fit": 1}, "method": "One abrupt interface between two stoichiometric slabs in vacuum, at 0 K, with the film strained to the substrate. Indices are on the axes of each space group's standard setting. Each crystal was relaxed beforehand in r²SCAN+rVV10 in VASP. The learned potential PET-MAD ranked its faces and endings, and with D3 chose the arrangement, and but for magnetic metals and some other magnets set the film's thinning and inner displacements and each slab's far face, which DFT holds as they are. r²SCAN+rVV10 in our DFT code (PAW, 480 eV, dipole correction) relaxed up to 6 Å on each side of the interface, and the same atoms of each slab alone, for up to three pairs of endings. The values are those of the pair with the highest work of separation less the cost of its two cuts, which is the potential's less what the bare slabs gain in DFT. Band edges are those of the unstrained bulk crystals in HSE06, plus any spin–orbit shift from r²SCAN in VASP, lined up by the atoms' potentials in each slab's middle, and followed to the interface along any field there.", "check_against_measurements": {"summary": "The barriers were compared with published measurements on 249 pairs, whatever face was measured and with a pair's two barriers related by its measured gap, and were 0.45 eV off for electrons and 0.53 for holes (root mean square), with the largest misses on wide gaps. Their differences between two substrates under one metal beat predicting none, though for electrons only narrowly without the gaps of over 5 eV, but those between two metals on one substrate didn't: they were 0.44 eV off against 0.38, though 70% of those measured at 0.2 eV or more had the right sign. The works were compared with those of 62 pairs, mostly from liquid drops on ceramics or glass and then raised by 28% (the median by which the solid metals' calculated surface energies exceed their liquids' measured surface tensions), and were 0.76 J/m² too high on average, most of all on nitrides, SiC and diamond, and their differences were worse than predicting none (1.04 against 0.54 J/m²). The dipole is unchecked. Where two metals' barriers were calculated to differ by 0.65 eV or more, the measured difference was typically a third of that, so a ranking of metals is the calculation's, and may not hold in real contacts. The 25 electron barriers that were calculated at 0.6 eV or less, with 1.5 eV or more for holes, were 0.5 eV too low on average. About a fifth of the library was added after this comparison: most of its magnets, ordered alloys and semimetals, every crystal of over 24 atoms, and those with Pr, Nd or a noble gas. Eleven electron barriers with those metals, seven of them Cr's, were then 0.77 eV off, or 0.43 without Cr on BN, which was 2.2 eV too low. Three more were stopped unfinished.", "properties": {"electron barrier": {"bar": "missed, with an error in a change of substrate of 0.63 eV, against a bar of 0.40 and 1.31 for predicting no change", "least_change_taken_as_resolved": "0.65 eV"}, "hole barrier": {"bar": "missed, with an error in a change of substrate of 0.80 eV, against a bar of 0.40 and 1.71 for predicting no change", "least_change_taken_as_resolved": "0.8 eV"}}, "failed": {"a barrier's change between two metals on one substrate": "an error of 0.44 eV, against a bar of 0.40 and 0.38 for predicting no change", "work of separation": "an error in a change of 1.04 J/m², against a bar of 0.45 and 0.54 for predicting no change"}}, "known_limit": "Against measurements of liquid metals on crystals with a gap, this method's works of separation did worse than predicting no change. They are those of ideal, clean faces, and can be many times the measured ones, above all on diamond, SiC and nitrides.", "warnings": ["Nothing tests how far the two crystals would react in time, or whether this interface could be grown. Other faces, endings or oxygen contents can give very different values."], "caution": "Some of these results are doubtful; see the notes after them.", "substrate": {"formula": "Rb3AuO", "space_group": "Pm-3m", "lattice_lengths_A": [5.462, 5.462, 5.462], "face": "(110)", "cells_in_the_ending": 1, "outer_planes_before_relaxing": "Rb, RbAuO at 1.9 Å (the cut goes through a plane of Rb₂, and leaves it partly filled, with Rb)", "on_the_relaxed_bare_face": "each element's outermost atom lies at a depth of 0.0 Å for Rb, 1.4 Å for O and 1.7 Å for Au", "hse06_gap_eV": 0.97, "r2scan_rvv10_gap_without_spin_orbit_coupling_eV": 0.21, "spin_orbit_coupling_included": true, "bare_ionisation_energy_eV": 1.97, "bare_electron_affinity_eV": 1.0}, "film": {"formula": "V2AlC", "space_group": "P6_3/mmc", "lattice_lengths_A": [2.88, 2.88, 13.097], "face": "(0001)", "cells_in_the_ending": 1, "outer_planes_before_relaxing": "V, C at 1.1 Å, V at 2.3 Å", "on_the_relaxed_bare_face": "each element's outermost atom lies at a depth of 0.0 Å for V, 1.0 Å for C and 4.3 Å for Al", "note": "The lattice lengths are the unstrained crystal's, and the bare levels the strained film's.", "bare_work_function_eV": 4.83}, "fit": "17 cells of V₂AlC(0001) on 3 of Rb₃AuO(110), with [5-4-10] along [1-10], in 126.6 Å² and 226 atoms; the film is strained by +3.6% and +0.1% in the plane and −1.1% along its normal", "values": {"electron_barrier_eV": 0.62, "hole_barrier_eV": 0.35, "work_of_separation_J_per_m2": 0.49, "shortest_distance_across_A": 3.3, "interface_dipole_eV": 3.22}, "standard_errors": {"electron_barrier_eV": 0.2, "hole_barrier_eV": 0.2, "interface_dipole_eV": 0.2}, "definitions": {"electron_barrier_eV": "The substrate's conduction edge less the Fermi level.", "hole_barrier_eV": "The Fermi level less the substrate's valence edge.", "work_of_separation_J_per_m2": "The energy to part the interface into two relaxed slabs, with the film still strained.", "shortest_distance_across_A": "The shortest distance between an atom of the substrate and one of the film.", "interface_dipole_eV": "How far joining raises the film's levels against the substrate's, from where a common vacuum level puts them.", "standard_errors": "Rough allowances for tied endings, a field in a slab, charge in r²SCAN's bands or a semimetal's gap on the k-mesh. They aren't statistical, and leave out the method's own error."}, "search": ["the learned potential PET-MAD, with D3's dispersion, relaxed 32 placings of 2 pairs of endings, and has a work of separation of 0.70 J/m² for this one", "Rb₃AuO ends, before relaxing and in one cell of its face, in Rb, RbAuO at 1.9 Å (the cut goes through a plane of Rb₂, and leaves it partly filled, with Rb)", "V₂AlC ends, before relaxing and in one cell of its face, in V, C at 1.1 Å, V at 2.3 Å"], "other_endings": ["in the same DFT with V₂AlC ending in Al, V at 2.1 Å, which ranks 0.07 J/m² behind: electron barrier 0.58 eV, hole barrier 0.39 eV, dipole +2.69 eV and work of separation 0.37 J/m², with a bare work function of 4.26 eV for V₂AlC and Al–Rb nearest across (its joined cell's furthest atom, of Rb, moved 0.86 Å; less sure, for charge in r²SCAN's own bands)"], "bonding": "shortest distance across 3.30 Å (V–Rb, the film's atom first); contacts within 1.17 times their covalent radii and 0.7 Å of both atoms' shortest: V–Rb 8.7 per nm² at 3.30–4.22 Å", "structure": {"cell_A": [[0.0, 7.725, 0.0], [-16.387, 0.0, 0.0], [0.0, 0.0, 50.4]], "symbols": "Rb Rb Au O Rb Rb Rb Au O Rb Rb Rb Au O Rb Rb Rb Au O Rb Rb Rb Au O Rb Rb Rb Au O Rb Rb Rb Au O Rb Rb Rb Au O Rb Rb Rb Au O Rb Rb Rb Au O Rb Rb Rb Au O Rb Rb Rb Au O Rb Rb Rb Au O Rb Rb Rb Au O Rb Rb Rb Au O Rb Rb Rb Au O Rb Rb Rb Au O Rb Rb Rb Au O Rb Al V C V Al V C V Al V C V Al V C V Al V C V Al V C V Al V C V Al V C V Al V C V Al V C V Al V C V Al V C V Al V C V Al V C V Al V C V Al V C V Al V C V Al V C V Al V C V Al V C V Al V C V Al V C V Al V C V Al V C V Al V C V Al V C V Al V C V Al V C V Al V C V Al V C V Al V C V Al V C V Al V C V Al V C V", "substrate_atoms": 90, "positions_from_the_learned_potential_A": [[-8.19, 2.15, 7.14], [-10.92, 7.26, 8.55], [-10.93, 3.55, 8.9], [-8.2, 0.12, 8.61], [-8.19, 5.57, 10.32], [-8.19, 1.66, 10.82], [-10.92, 3.86, 12.48], [-10.92, 0.0, 12.48], [-8.19, 3.86, 12.48], [-8.19, 1.93, 14.41], [-8.19, 5.79, 14.41], [-10.92, 0.0, 16.34], [-10.92, 3.86, 16.34], [-8.19, 0.0, 16.34], [-8.19, 5.79, 18.27], [-8.19, 1.93, 18.27], [-10.92, 3.86, 20.21], [-10.92, 0.0, 20.21], [-8.19, 3.86, 20.21], [-8.19, 1.93, 22.14], [-8.19, 5.79, 22.14], [-10.92, 0.0, 24.07], [-10.92, 3.86, 24.07], [-8.19, 0.0, 24.07], [-8.16, 5.49, 25.76], [-8.19, 1.71, 26.29], [-10.93, 3.43, 28.56], [-10.94, 7.5, 27.52], [-8.2, 3.9, 27.9], [-8.25, 6.09, 29.19], [-2.73, 2.15, 7.14], [-5.46, 7.26, 8.55], [-5.46, 3.55, 8.9], [-2.74, 0.12, 8.61], [-2.73, 5.57, 10.32], [-2.73, 1.66, 10.82], [-5.46, 3.86, 12.48], [-5.46, 0.0, 12.48], [-2.73, 3.86, 12.48], [-2.73, 1.93, 14.41], [-2.73, 5.79, 14.41], [-5.46, 0.0, 16.34], [-5.46, 3.86, 16.34], [-2.73, 0.0, 16.34], [-2.73, 5.79, 18.27], [-2.73, 1.93, 18.27], [-5.46, 3.86, 20.21], [-5.46, 0.0, 20.21], [-2.73, 3.86, 20.21], [-2.73, 1.93, 22.14], [-2.73, 5.79, 22.14], [-5.46, 0.0, 24.07], [-5.46, 3.86, 24.07], [-2.73, 0.0, 24.07], [-2.71, 5.57, 25.85], [-2.72, 1.81, 26.24], [-5.46, 3.3, 28.57], [-5.47, 7.43, 27.6], [-2.75, 3.92, 27.95], [-2.8, 6.02, 29.35], [-13.65, 2.15, 7.14], [-16.38, 7.26, 8.55], [-0.0, 3.55, 8.9], [-13.66, 0.12, 8.61], [-13.66, 5.57, 10.32], [-13.65, 1.66, 10.82], [0.0, 3.86, 12.48], [0.0, 0.0, 12.48], [-13.66, 3.86, 12.48], [-13.66, 1.93, 14.41], [-13.66, 5.79, 14.41], [0.0, 0.0, 16.34], [0.0, 3.86, 16.34], [-13.66, 0.0, 16.34], [-13.66, 5.79, 18.27], [-13.66, 1.93, 18.27], [0.0, 3.86, 20.21], [0.0, 0.0, 20.21], [-13.66, 3.86, 20.21], [-13.66, 1.93, 22.14], [-13.66, 5.79, 22.14], [0.0, 0.0, 24.07], [0.0, 3.86, 24.07], [-13.66, 0.0, 24.07], [-13.68, 5.54, 25.8], [-13.71, 1.81, 26.28], [-16.37, 3.39, 28.72], [-0.06, 7.5, 27.61], [-13.69, 4.01, 27.99], [-13.64, 6.28, 29.21], [-4.48, 6.66, 43.26], [-5.78, 5.6, 41.07], [-4.18, 4.99, 39.97], [-4.5, 6.66, 38.86], [-5.8, 5.59, 36.72], [-4.5, 6.67, 34.58], [-4.18, 4.99, 33.49], [-5.76, 5.59, 32.42], [-6.41, 1.21, 43.26], [-7.71, 0.14, 41.07], [-6.1, 7.26, 39.97], [-6.43, 1.2, 38.86], [-7.73, 0.14, 36.72], [-6.43, 1.21, 34.57], [-6.09, 7.26, 33.46], [-7.7, 0.15, 32.44], [-5.44, 3.94, 43.26], [-6.74, 2.87, 41.07], [-5.14, 2.27, 39.97], [-5.47, 3.93, 38.86], [-6.76, 2.86, 36.72], [-5.46, 3.93, 34.58], [-5.14, 2.27, 33.46], [-6.74, 2.89, 32.41], [-9.3, 0.76, 43.26], [-10.6, 7.42, 41.07], [-9.0, 6.81, 39.97], [-9.32, 0.75, 38.86], [-10.62, 7.41, 36.72], [-9.32, 0.75, 34.57], [-9.0, 6.8, 33.47], [-10.61, 7.4, 32.43], [-8.34, 3.48, 43.26], [-9.63, 2.42, 41.07], [-8.03, 1.81, 39.97], [-8.36, 3.47, 38.86], [-9.66, 2.41, 36.72], [-8.35, 3.47, 34.58], [-8.03, 1.82, 33.46], [-9.63, 2.42, 32.43], [-7.37, 6.21, 43.26], [-8.67, 5.14, 41.07], [-7.07, 4.54, 39.97], [-7.39, 6.2, 38.86], [-8.69, 5.14, 36.72], [-7.39, 6.21, 34.58], [-7.06, 4.54, 33.48], [-8.68, 5.13, 32.45], [-12.19, 0.3, 43.26], [-13.49, 6.96, 41.07], [-11.89, 6.35, 39.97], [-12.21, 0.29, 38.86], [-13.51, 6.95, 36.72], [-12.21, 0.3, 34.58], [-11.89, 6.35, 33.48], [-13.49, 6.97, 32.45], [-11.23, 3.03, 43.26], [-12.53, 1.96, 41.07], [-10.92, 1.36, 39.97], [-11.25, 3.02, 38.86], [-12.55, 1.95, 36.72], [-11.25, 3.01, 34.58], [-10.92, 1.35, 33.46], [-12.52, 1.96, 32.41], [-10.26, 5.75, 43.26], [-11.56, 4.69, 41.07], [-9.96, 4.08, 39.97], [-10.28, 5.75, 38.86], [-11.58, 4.68, 36.72], [-10.29, 5.75, 34.59], [-9.97, 4.08, 33.49], [-11.55, 4.69, 32.42], [-15.08, 7.57, 43.26], [-16.38, 6.51, 41.07], [-14.78, 5.9, 39.97], [-15.1, 7.56, 38.86], [-0.02, 6.5, 36.72], [-15.11, 7.57, 34.58], [-14.78, 5.89, 33.48], [-16.38, 6.49, 32.42], [-14.12, 2.57, 43.26], [-15.42, 1.51, 41.07], [-13.82, 0.9, 39.97], [-14.14, 2.57, 38.86], [-15.44, 1.5, 36.72], [-14.14, 2.56, 34.57], [-13.81, 0.9, 33.48], [-15.41, 1.51, 32.42], [-13.16, 5.3, 43.26], [-14.45, 4.23, 41.07], [-12.85, 3.63, 39.97], [-13.18, 5.29, 38.86], [-14.47, 4.23, 36.72], [-13.17, 5.28, 34.58], [-12.85, 3.63, 33.47], [-14.46, 4.23, 32.41], [-1.59, 7.12, 43.26], [-2.89, 6.05, 41.07], [-1.28, 5.45, 39.97], [-1.61, 7.11, 38.86], [-2.91, 6.04, 36.72], [-1.6, 7.12, 34.58], [-1.28, 5.45, 33.49], [-2.88, 6.05, 32.46], [-0.62, 2.12, 43.26], [-1.92, 1.05, 41.07], [-0.32, 0.45, 39.97], [-0.65, 2.11, 38.86], [-1.94, 1.05, 36.72], [-0.64, 2.11, 34.57], [-0.31, 0.44, 33.46], [-1.91, 1.07, 32.41], [-16.05, 4.84, 43.26], [-0.96, 3.78, 41.07], [-15.74, 3.17, 39.97], [-16.07, 4.84, 38.86], [-0.98, 3.77, 36.72], [-16.06, 4.84, 34.58], [-15.74, 3.17, 33.47], [-0.96, 3.79, 32.43], [-3.52, 1.66, 43.26], [-4.81, 0.6, 41.07], [-3.21, 7.72, 39.97], [-3.54, 1.66, 38.86], [-4.84, 0.59, 36.72], [-3.54, 1.66, 34.57], [-3.21, 0.0, 33.46], [-4.81, 0.61, 32.41], [-2.55, 4.39, 43.26], [-3.85, 3.33, 41.07], [-2.25, 2.72, 39.97], [-2.57, 4.38, 38.86], [-3.87, 3.32, 36.72], [-2.57, 4.38, 34.59], [-2.25, 2.72, 33.47], [-3.84, 3.34, 32.41]], "relaxed_positions_A": [[-8.19, 2.15, 7.14], [-10.92, 7.26, 8.55], [-10.93, 3.55, 8.9], [-8.2, 0.12, 8.61], [-8.19, 5.57, 10.32], [-8.19, 1.66, 10.82], [-10.92, 3.86, 12.48], [-10.92, 0.0, 12.48], [-8.19, 3.86, 12.48], [-8.19, 1.93, 14.41], [-8.19, 5.79, 14.41], [-10.92, 0.0, 16.34], [-10.92, 3.86, 16.34], [-8.19, 0.0, 16.34], [-8.19, 5.79, 18.27], [-8.19, 1.93, 18.27], [-10.92, 3.86, 20.21], [-10.92, 0.0, 20.21], [-8.19, 3.86, 20.21], [-8.19, 1.93, 22.14], [-8.19, 5.79, 22.14], [-10.92, 0.0, 24.07], [-10.92, 3.86, 24.07], [-8.19, 0.0, 24.07], [-8.19, 5.51, 25.75], [-8.19, 1.67, 26.35], [-10.92, 3.35, 28.6], [-10.93, 7.45, 27.49], [-8.19, 3.92, 27.83], [-8.19, 6.15, 29.19], [-2.73, 2.15, 7.14], [-5.46, 7.26, 8.55], [-5.46, 3.55, 8.9], [-2.74, 0.12, 8.61], [-2.73, 5.57, 10.32], [-2.73, 1.66, 10.82], [-5.46, 3.86, 12.48], [-5.46, 0.0, 12.48], [-2.73, 3.86, 12.48], [-2.73, 1.93, 14.41], [-2.73, 5.79, 14.41], [-5.46, 0.0, 16.34], [-5.46, 3.86, 16.34], [-2.73, 0.0, 16.34], [-2.73, 5.79, 18.27], [-2.73, 1.93, 18.27], [-5.46, 3.86, 20.21], [-5.46, 0.0, 20.21], [-2.73, 3.86, 20.21], [-2.73, 1.93, 22.14], [-2.73, 5.79, 22.14], [-5.46, 0.0, 24.07], [-5.46, 3.86, 24.07], [-2.73, 0.0, 24.07], [-2.73, 5.5, 25.76], [-2.73, 1.65, 26.35], [-5.47, 3.32, 28.59], [-5.45, 7.44, 27.52], [-2.73, 3.89, 27.83], [-2.73, 6.07, 29.23], [-13.65, 2.15, 7.14], [-16.38, 7.26, 8.55], [-0.0, 3.55, 8.9], [-13.66, 0.12, 8.61], [-13.66, 5.57, 10.32], [-13.65, 1.66, 10.82], [0.0, 3.86, 12.48], [0.0, 0.0, 12.48], [-13.66, 3.86, 12.48], [-13.66, 1.93, 14.41], [-13.66, 5.79, 14.41], [0.0, 0.0, 16.34], [0.0, 3.86, 16.34], [-13.66, 0.0, 16.34], [-13.66, 5.79, 18.27], [-13.66, 1.93, 18.27], [0.0, 3.86, 20.21], [0.0, 0.0, 20.21], [-13.66, 3.86, 20.21], [-13.66, 1.93, 22.14], [-13.66, 5.79, 22.14], [0.0, 0.0, 24.07], [0.0, 3.86, 24.07], [-13.66, 0.0, 24.07], [-13.66, 5.51, 25.76], [-13.66, 1.68, 26.34], [-16.38, 3.28, 28.57], [-0.01, 7.41, 27.52], [-13.66, 3.93, 27.85], [-13.65, 6.15, 29.22], [-4.5, 6.67, 43.33], [-5.79, 5.6, 41.14], [-4.19, 4.99, 40.04], [-4.52, 6.66, 38.93], [-5.82, 5.59, 36.79], [-4.5, 6.67, 34.65], [-4.18, 4.99, 33.54], [-5.78, 5.6, 32.51], [-6.42, 1.21, 43.33], [-7.72, 0.15, 41.14], [-6.12, 7.27, 40.04], [-6.45, 1.21, 38.93], [-7.74, 0.14, 36.79], [-6.43, 1.21, 34.64], [-6.11, 7.27, 33.52], [-7.71, 0.15, 32.5], [-5.46, 3.94, 43.33], [-6.76, 2.87, 41.14], [-5.16, 2.27, 40.04], [-5.48, 3.93, 38.93], [-6.78, 2.87, 36.79], [-5.47, 3.93, 34.65], [-5.14, 2.27, 33.51], [-6.75, 2.89, 32.49], [-9.32, 0.76, 43.33], [-10.61, 7.42, 41.14], [-9.01, 6.81, 40.04], [-9.34, 0.75, 38.93], [-10.64, 7.41, 36.79], [-9.32, 0.75, 34.64], [-9.0, 6.82, 33.53], [-10.6, 7.42, 32.49], [-8.35, 3.48, 43.33], [-9.65, 2.42, 41.14], [-8.05, 1.81, 40.04], [-8.37, 3.48, 38.93], [-9.67, 2.41, 36.79], [-8.36, 3.47, 34.65], [-8.04, 1.82, 33.51], [-9.64, 2.44, 32.49], [-7.39, 6.21, 43.33], [-8.69, 5.15, 41.14], [-7.08, 4.54, 40.04], [-7.41, 6.2, 38.93], [-8.71, 5.14, 36.79], [-7.39, 6.21, 34.65], [-7.07, 4.54, 33.53], [-8.67, 5.15, 32.52], [-12.21, 0.3, 43.33], [-13.51, 6.96, 41.14], [-11.9, 6.36, 40.04], [-12.23, 0.3, 38.93], [-13.53, 6.96, 36.79], [-12.21, 0.3, 34.65], [-11.89, 6.36, 33.53], [-13.49, 6.97, 32.52], [-11.24, 3.03, 43.33], [-12.54, 1.97, 41.14], [-10.94, 1.36, 40.04], [-11.27, 3.02, 38.93], [-12.56, 1.96, 36.79], [-11.25, 3.02, 34.65], [-10.93, 1.36, 33.51], [-12.53, 1.98, 32.49], [-10.28, 5.76, 43.33], [-11.58, 4.69, 41.14], [-9.98, 4.09, 40.04], [-10.3, 5.75, 38.93], [-11.6, 4.68, 36.79], [-10.29, 5.75, 34.65], [-9.96, 4.08, 33.53], [-11.56, 4.71, 32.51], [-15.1, 7.57, 43.33], [-16.4, 6.51, 41.14], [-14.8, 5.9, 40.04], [-15.12, 7.57, 38.93], [-0.03, 6.5, 36.79], [-15.11, 7.57, 34.65], [-14.78, 5.9, 33.53], [-16.39, 6.52, 32.5], [-14.14, 2.58, 43.33], [-15.43, 1.51, 41.14], [-13.83, 0.91, 40.04], [-14.16, 2.57, 38.93], [-15.46, 1.5, 36.79], [-14.14, 2.57, 34.65], [-13.82, 0.91, 33.52], [-15.42, 1.52, 32.49], [-13.17, 5.3, 43.33], [-14.47, 4.24, 41.14], [-12.87, 3.63, 40.04], [-13.19, 5.3, 38.93], [-14.49, 4.23, 36.79], [-13.18, 5.29, 34.65], [-12.86, 3.63, 33.52], [-14.45, 4.25, 32.5], [-1.61, 7.12, 43.33], [-2.9, 6.06, 41.14], [-1.3, 5.45, 40.04], [-1.63, 7.11, 38.93], [-2.92, 6.05, 36.79], [-1.61, 7.12, 34.65], [-1.28, 5.46, 33.54], [-2.89, 6.06, 32.53], [-0.64, 2.12, 43.33], [-1.94, 1.06, 41.14], [-0.34, 0.45, 40.04], [-0.66, 2.11, 38.93], [-1.96, 1.05, 36.79], [-0.65, 2.12, 34.64], [-0.33, 0.46, 33.52], [-1.93, 1.06, 32.49], [-16.06, 4.85, 43.33], [-0.97, 3.78, 41.14], [-15.76, 3.18, 40.04], [-16.09, 4.84, 38.93], [-1.0, 3.78, 36.79], [-16.07, 4.84, 34.65], [-15.75, 3.18, 33.52], [-0.96, 3.8, 32.5], [-3.53, 1.67, 43.33], [-4.83, 0.6, 41.14], [-3.23, 7.72, 40.04], [-3.55, 1.66, 38.93], [-4.85, 0.59, 36.79], [-3.54, 1.67, 34.64], [-3.22, 0.01, 33.52], [-4.82, 0.61, 32.48], [-2.57, 4.39, 43.33], [-3.87, 3.33, 41.14], [-2.26, 2.72, 40.04], [-2.59, 4.39, 38.93], [-3.89, 3.32, 36.79], [-2.57, 4.38, 34.65], [-2.25, 2.73, 33.51], [-3.86, 3.35, 32.49]], "largest_force_eV_per_A": 0.116}, "notes_on_the_results": {"warnings": ["Rb₃AuO's bare levels, and so the dipole, are those of its partly filled plane, and may be far from a real surface's. So may the line-up, where the crystals hardly bond.", "The Fermi level has reached r²SCAN's own valence band, whose carriers hold it back, so the barriers are less sure. The edges are read just behind the relaxed atoms."]}, "run_times": ["structure search with the learned potential PET-MAD and D3 (226 atoms): 375 s on 16 vCPUs (AMD EPYC).", "r²SCAN+rVV10 potentials and edges of a bulk crystal in our DFT code (5 atoms): 10 s on 16 vCPUs (Intel Xeon).", "HSE06 band edges of a bulk crystal in our DFT code (5 atoms): 9 s on 16 vCPUs (AMD EPYC).", "r²SCAN+rVV10 relaxation of a slab in our DFT code, 5 runs (90 to 226 atoms): 52 to 2,169 s each on 16 vCPUs (AMD EPYC, Intel Xeon).", "r²SCAN+rVV10 single point of a slab in our DFT code, 2 runs (226 atoms): 302 to 549 s each on 60 vCPUs (Intel Xeon).", "r²SCAN+rVV10 single point of a slab in our DFT code, 3 runs (90 to 136 atoms): 36 to 160 s each on 16 vCPUs (AMD EPYC)."]}